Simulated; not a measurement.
{"material": "Pm-3m Sc₃InN(110) on I-42d CuGaSe₂(110)", "family": "metals on semiconductors and insulators", "design": {"substrate": "CuGaSe2", "film": "Sc3InN", "fit": 1}, "method": "One abrupt interface between two stoichiometric slabs in vacuum, at 0 K, with the film strained to the substrate. Indices are on the axes of each space group's standard setting. Each crystal was relaxed beforehand in r²SCAN+rVV10 in VASP. The learned potential PET-MAD ranked its faces and endings, and with D3 chose the arrangement, and but for magnetic metals and some other magnets set the film's thinning and inner displacements and each slab's far face, which DFT holds as they are. r²SCAN+rVV10 in our DFT code (PAW, 480 eV, dipole correction) relaxed up to 6 Å on each side of the interface, and the same atoms of each slab alone, for up to three pairs of endings. The values are those of the pair with the highest work of separation less the cost of its two cuts, which is the potential's less what the bare slabs gain in DFT. Band edges are those of the unstrained bulk crystals in HSE06, plus any spin–orbit shift from r²SCAN in VASP, lined up by the atoms' potentials in each slab's middle, and followed to the interface along any field there.", "check_against_measurements": {"summary": "The barriers were compared with published measurements on 249 pairs, whatever face was measured and with a pair's two barriers related by its measured gap, and were 0.45 eV off for electrons and 0.53 for holes (root mean square), with the largest misses on wide gaps. Their differences between two substrates under one metal beat predicting none, though for electrons only narrowly without the gaps of over 5 eV, but those between two metals on one substrate didn't: they were 0.44 eV off against 0.38, though 70% of those measured at 0.2 eV or more had the right sign. The works were compared with those of 62 pairs, mostly from liquid drops on ceramics or glass and then raised by 28% (the median by which the solid metals' calculated surface energies exceed their liquids' measured surface tensions), and were 0.76 J/m² too high on average, most of all on nitrides, SiC and diamond, and their differences were worse than predicting none (1.04 against 0.54 J/m²). The dipole is unchecked. Where two metals' barriers were calculated to differ by 0.65 eV or more, the measured difference was typically a third of that, so a ranking of metals is the calculation's, and may not hold in real contacts. The 25 electron barriers that were calculated at 0.6 eV or less, with 1.5 eV or more for holes, were 0.5 eV too low on average. About a fifth of the library was added after this comparison: most of its magnets, ordered alloys and semimetals, every crystal of over 24 atoms, and those with Pr, Nd or a noble gas. Eleven electron barriers with those metals, seven of them Cr's, were then 0.77 eV off, or 0.43 without Cr on BN, which was 2.2 eV too low. Three more were stopped unfinished.", "properties": {"electron barrier": {"bar": "missed, with an error in a change of substrate of 0.63 eV, against a bar of 0.40 and 1.31 for predicting no change", "least_change_taken_as_resolved": "0.65 eV"}, "hole barrier": {"bar": "missed, with an error in a change of substrate of 0.80 eV, against a bar of 0.40 and 1.71 for predicting no change", "least_change_taken_as_resolved": "0.8 eV"}}, "failed": {"a barrier's change between two metals on one substrate": "an error of 0.44 eV, against a bar of 0.40 and 0.38 for predicting no change", "work of separation": "an error in a change of 1.04 J/m², against a bar of 0.45 and 0.54 for predicting no change"}}, "warnings": ["Nothing tests whether the two crystals would react, or whether this interface could be grown. Other faces, endings or oxygen contents can give very different values."], "caution": "Some of these results are doubtful; see the notes after them.", "substrate": {"formula": "CuGaSe2", "space_group": "I-42d", "lattice_lengths_A": [5.594, 5.594, 11.04], "face": "(110)", "cells_in_the_ending": 1, "outer_planes_before_relaxing": "CuGaSe₂, CuGaSe₂ at 2.0 Å", "hse06_gap_eV": 1.36, "r2scan_rvv10_gap_without_spin_orbit_coupling_eV": 0.59, "spin_orbit_coupling_included": true, "bare_ionisation_energy_eV": 5.6, "bare_electron_affinity_eV": 4.23}, "film": {"formula": "Sc3InN", "space_group": "Pm-3m", "lattice_lengths_A": [4.453, 4.453, 4.453], "face": "(110)", "cells_in_the_ending": 1, "outer_planes_before_relaxing": "Sc, ScInN at 1.6 Å", "note": "The lattice lengths are the unstrained crystal's, and the bare levels the strained film's.", "bare_work_function_eV": 2.86}, "fit": "3 cells of Sc₃InN(110) on 2 of CuGaSe₂(110), with [1-11] along [1-10], in 87.3 Å² and 156 atoms; the film is strained by +2.6% and +1.2% in the plane and −0.7% along its normal", "values": {"electron_barrier_eV": 0.57, "hole_barrier_eV": 0.8, "work_of_separation_J_per_m2": 1.96, "shortest_distance_across_A": 2.2, "interface_dipole_eV": -1.94}, "standard_errors": {}, "definitions": {"electron_barrier_eV": "The substrate's conduction edge less the Fermi level.", "hole_barrier_eV": "The Fermi level less the substrate's valence edge.", "work_of_separation_J_per_m2": "The energy to part the interface into two relaxed slabs, with the film still strained.", "shortest_distance_across_A": "The shortest distance between an atom of the substrate and one of the film.", "interface_dipole_eV": "How far joining raises the film's levels against the substrate's, from where a common vacuum level puts them."}, "search": ["the learned potential PET-MAD, with D3's dispersion, relaxed 32 placings, and has a work of separation of 1.81 J/m² for this one", "CuGaSe₂ ends, before relaxing and in one cell of its face, in CuGaSe₂, CuGaSe₂ at 2.0 Å", "Sc₃InN ends, before relaxing and in one cell of its face, in Sc, ScInN at 1.6 Å"], "other_endings": [], "bonding": "shortest distance across 2.20 Å (N–Ga, the film's atom first); contacts within 1.17 times their covalent radii and 0.7 Å of both atoms' shortest: N–Ga 1.1 per nm² at 2.20 Å, Sc–Se 10.3 per nm² at 2.59–3.26 Å, Sc–Cu 5.7 per nm² at 2.68–3.02 Å, In–Ga 2.3 per nm² at 2.73–2.89 Å, Sc–Ga 4.6 per nm² at 2.87–3.36 Å", "structure": {"cell_A": [[4.608, 6.431, 0.0], [-8.974, 6.431, 0.0], [0.0, 0.0, 50.4]], "symbols": "Se Cu Ga Se Se Cu Ga Se Se Cu Ga Se Se Cu Ga Se Se Cu Ga Se Se Cu Ga Se Se Cu Ga Se Se Cu Ga Se Se Cu Ga Se Se Cu Ga Se Se Cu Ga Se Se Cu Ga Se Se Cu Ga Se Se Cu Ga Se Se Cu Ga Se Se Cu Ga Se Se Cu Ga Se Se Cu Ga Se Se Cu Ga Se Se Cu Ga Se Se Cu Ga Se Se Cu Ga Se Se Cu Ga Se Se Cu Ga Se Sc Sc In N Sc Sc Sc In N Sc Sc Sc In N Sc Sc Sc In N Sc Sc Sc In N Sc Sc Sc In N Sc Sc Sc In N Sc Sc Sc In N Sc Sc Sc In N Sc Sc Sc In N Sc Sc Sc In N Sc Sc Sc In N Sc", "substrate_atoms": 96, "positions_from_the_learned_potential_A": [[-1.15, 5.7, 7.81], [-3.68, 9.84, 8.41], [-5.9, 6.82, 8.38], [-5.58, 8.9, 7.46], [0.1, 2.42, 9.82], [-6.47, 9.46, 9.61], [-2.25, 6.43, 9.8], [2.31, 5.52, 9.81], [-5.54, 8.83, 11.75], [-5.59, 6.42, 11.76], [-3.25, 9.66, 11.77], [-1.07, 5.65, 11.79], [2.34, 5.64, 13.74], [-2.18, 6.43, 13.75], [2.3, 3.22, 13.75], [0.02, 2.4, 13.77], [-1.07, 5.61, 15.72], [-3.27, 9.65, 15.73], [-5.58, 6.43, 15.73], [-5.54, 8.85, 15.75], [0.04, 2.42, 17.69], [2.3, 3.22, 17.71], [-2.18, 6.43, 17.71], [2.33, 5.61, 17.72], [-5.56, 8.83, 19.67], [-5.58, 6.43, 19.69], [-3.27, 9.65, 19.69], [-1.05, 5.64, 19.7], [2.34, 5.64, 21.65], [-2.18, 6.43, 21.66], [2.3, 3.22, 21.66], [0.02, 2.4, 21.68], [-1.07, 5.61, 23.63], [-3.27, 9.65, 23.64], [-5.58, 6.43, 23.64], [-5.54, 8.85, 23.66], [0.17, 2.43, 25.55], [-6.47, 9.55, 25.83], [-2.3, 6.46, 25.51], [2.42, 5.54, 25.6], [-5.55, 9.14, 28.02], [-5.44, 6.71, 28.03], [-3.28, 9.66, 27.58], [-1.08, 5.49, 27.33], [1.06, 5.8, 29.77], [-8.09, 6.58, 29.75], [-6.19, 7.74, 30.91], [-0.48, 2.28, 29.56], [-7.94, 5.7, 7.81], [-1.49, 3.41, 8.41], [0.89, 6.82, 8.38], [-3.4, 2.47, 7.46], [-2.09, 8.85, 9.82], [0.32, 9.46, 9.61], [4.54, 6.43, 9.8], [-4.49, 5.52, 9.81], [1.25, 8.83, 11.75], [1.21, 6.42, 11.76], [-1.07, 3.23, 11.77], [-7.86, 5.65, 11.79], [-4.45, 5.64, 13.74], [-0.0, 0.0, 13.75], [0.12, 9.65, 13.75], [-2.16, 8.83, 13.77], [-3.25, 12.05, 15.72], [-1.09, 3.22, 15.73], [1.21, 6.43, 15.73], [-3.36, 2.42, 15.75], [-2.14, 8.85, 17.69], [-4.49, 3.22, 17.71], [-0.0, 0.0, 17.71], [-4.47, 5.61, 17.72], [1.23, 8.83, 19.67], [1.21, 6.43, 19.69], [-1.09, 3.22, 19.69], [-7.84, 5.64, 19.7], [-4.45, 5.64, 21.65], [-0.0, 0.0, 21.66], [-4.49, 3.22, 21.66], [-2.16, 8.83, 21.68], [-3.25, 12.05, 23.63], [-1.09, 3.22, 23.64], [1.21, 6.43, 23.64], [-3.36, 2.42, 23.66], [-2.19, 8.86, 25.58], [-4.59, 3.35, 25.49], [-8.93, 6.47, 25.6], [-4.57, 5.73, 25.74], [1.12, 8.81, 27.41], [1.11, 6.45, 27.34], [-1.19, 2.99, 27.42], [-7.68, 5.68, 27.56], [-3.99, 5.38, 29.67], [-2.34, 6.76, 28.85], [0.8, 8.57, 29.84], [-1.88, 8.91, 29.45], [-1.41, 7.56, 42.94], [-3.74, 2.96, 41.76], [0.84, 6.2, 41.64], [-1.39, 9.19, 41.67], [-1.45, 4.59, 40.34], [-1.41, 7.75, 40.02], [0.83, 6.04, 38.58], [-3.74, 2.88, 38.6], [-1.43, 6.06, 38.58], [-1.41, 7.65, 37.04], [-1.46, 4.43, 37.04], [-3.75, 2.82, 35.48], [0.81, 6.07, 35.49], [-1.4, 9.26, 35.47], [-1.45, 4.48, 33.89], [-1.45, 7.71, 33.77], [0.86, 6.18, 32.33], [-3.73, 2.95, 32.45], [-1.43, 5.99, 32.39], [-1.3, 4.58, 30.71], [-5.94, 7.56, 42.94], [-3.66, 9.39, 41.76], [-3.69, 6.2, 41.64], [-5.92, 9.19, 41.67], [-5.98, 4.59, 40.34], [-5.94, 7.75, 40.02], [-3.69, 6.04, 38.58], [-3.66, 9.31, 38.6], [-5.96, 6.06, 38.58], [-5.94, 7.65, 37.04], [-5.98, 4.43, 37.04], [-3.65, 9.27, 35.5], [-3.69, 6.06, 35.46], [-5.92, 9.28, 35.54], [-5.99, 4.49, 33.92], [-5.89, 7.76, 33.89], [-3.69, 6.16, 32.2], [-3.73, 9.39, 32.43], [-5.96, 6.09, 32.49], [-6.31, 4.77, 30.76], [-1.49, 1.13, 42.94], [0.79, 2.96, 41.76], [-8.21, 6.2, 41.64], [-1.47, 2.76, 41.67], [3.08, 4.59, 40.34], [-1.5, 1.32, 40.02], [-8.22, 6.04, 38.58], [0.79, 2.88, 38.6], [3.1, 6.06, 38.58], [-1.49, 1.22, 37.04], [3.07, 4.43, 37.04], [0.79, 2.83, 35.52], [-8.22, 6.07, 35.51], [-1.48, 2.84, 35.49], [3.07, 4.52, 34.01], [-1.49, 1.31, 33.85], [-8.28, 6.24, 32.43], [0.87, 3.0, 32.53], [3.1, 6.01, 32.5], [3.23, 4.67, 30.8]], "relaxed_positions_A": [[-1.15, 5.7, 7.81], [-3.68, 9.84, 8.41], [-5.9, 6.82, 8.38], [-5.58, 8.9, 7.46], [0.1, 2.42, 9.82], [-6.47, 9.46, 9.61], [-2.25, 6.43, 9.8], [2.31, 5.52, 9.81], [-5.54, 8.83, 11.75], [-5.59, 6.42, 11.76], [-3.25, 9.66, 11.77], [-1.07, 5.65, 11.79], [2.34, 5.64, 13.74], [-2.18, 6.43, 13.75], [2.3, 3.22, 13.75], [0.02, 2.4, 13.77], [-1.07, 5.61, 15.72], [-3.27, 9.65, 15.73], [-5.58, 6.43, 15.73], [-5.54, 8.85, 15.75], [0.04, 2.42, 17.69], [2.3, 3.22, 17.71], [-2.18, 6.43, 17.71], [2.33, 5.61, 17.72], [-5.56, 8.83, 19.67], [-5.58, 6.43, 19.69], [-3.27, 9.65, 19.69], [-1.05, 5.64, 19.7], [2.34, 5.64, 21.65], [-2.18, 6.43, 21.66], [2.3, 3.22, 21.66], [0.02, 2.4, 21.68], [-1.07, 5.61, 23.63], [-3.27, 9.65, 23.64], [-5.58, 6.43, 23.64], [-5.54, 8.85, 23.66], [0.16, 2.44, 25.55], [-6.49, 9.57, 25.82], [-2.34, 6.45, 25.5], [2.43, 5.56, 25.6], [-5.59, 9.25, 28.05], [-5.76, 6.97, 28.83], [-3.29, 9.7, 27.63], [-1.1, 5.5, 27.36], [1.12, 5.74, 29.74], [-8.16, 6.4, 29.79], [-6.32, 7.72, 31.04], [-0.6, 2.21, 29.54], [-7.94, 5.7, 7.81], [-1.49, 3.41, 8.41], [0.89, 6.82, 8.38], [-3.4, 2.47, 7.46], [-2.09, 8.85, 9.82], [0.32, 9.46, 9.61], [4.54, 6.43, 9.8], [-4.49, 5.52, 9.81], [1.25, 8.83, 11.75], [1.21, 6.42, 11.76], [-1.07, 3.23, 11.77], [-7.86, 5.65, 11.79], [-4.45, 5.64, 13.74], [0.0, 0.0, 13.75], [0.12, 9.65, 13.75], [-2.16, 8.83, 13.77], [-3.25, 12.05, 15.72], [-1.09, 3.22, 15.73], [1.21, 6.43, 15.73], [-3.36, 2.42, 15.75], [-2.14, 8.85, 17.69], [-4.49, 3.22, 17.71], [0.0, 0.0, 17.71], [-4.47, 5.61, 17.72], [1.23, 8.83, 19.67], [1.21, 6.43, 19.69], [-1.09, 3.22, 19.69], [-7.84, 5.64, 19.7], [-4.45, 5.64, 21.65], [0.0, 0.0, 21.66], [-4.49, 3.22, 21.66], [-2.16, 8.83, 21.68], [-3.25, 12.05, 23.63], [-1.09, 3.22, 23.64], [1.21, 6.43, 23.64], [-3.36, 2.42, 23.66], [-2.22, 8.86, 25.59], [-4.63, 3.34, 25.47], [-8.9, 6.47, 25.62], [-4.58, 5.71, 25.7], [1.02, 8.84, 27.52], [1.08, 6.51, 27.25], [-1.29, 3.02, 27.36], [-7.61, 5.72, 27.56], [-3.92, 5.32, 29.72], [-2.38, 6.79, 28.87], [1.47, 8.37, 29.97], [-1.87, 8.93, 29.41], [-1.41, 7.58, 42.95], [-3.75, 2.98, 41.77], [0.84, 6.22, 41.65], [-1.39, 9.21, 41.68], [-1.45, 4.61, 40.35], [-1.42, 7.78, 40.03], [0.83, 6.07, 38.59], [-3.74, 2.9, 38.61], [-1.43, 6.08, 38.59], [-1.42, 7.67, 37.05], [-1.46, 4.46, 37.05], [-3.74, 2.84, 35.45], [0.81, 6.09, 35.49], [-1.4, 9.3, 35.47], [-1.44, 4.49, 33.88], [-1.44, 7.72, 33.77], [0.88, 6.18, 32.31], [-3.75, 2.96, 32.42], [-1.41, 6.03, 32.38], [-1.31, 4.65, 30.7], [-5.94, 7.58, 42.95], [-3.66, 9.41, 41.77], [-3.69, 6.22, 41.65], [-5.92, 9.21, 41.68], [-5.98, 4.61, 40.35], [-5.95, 7.78, 40.03], [-3.7, 6.07, 38.59], [-3.66, 9.33, 38.61], [-5.96, 6.08, 38.59], [-5.95, 7.67, 37.05], [-5.99, 4.46, 37.05], [-3.65, 9.29, 35.5], [-3.7, 6.08, 35.47], [-5.92, 9.31, 35.55], [-5.98, 4.51, 33.92], [-5.92, 7.79, 33.88], [-3.72, 6.17, 32.22], [-3.7, 9.39, 32.46], [-6.0, 6.09, 32.48], [-6.28, 4.7, 30.76], [-1.49, 1.15, 42.95], [0.78, 2.98, 41.77], [-8.22, 6.22, 41.65], [-1.47, 2.78, 41.68], [3.08, 4.61, 40.35], [-1.5, 1.35, 40.03], [-8.23, 6.07, 38.59], [0.78, 2.9, 38.61], [3.09, 6.08, 38.59], [-1.5, 1.24, 37.05], [3.07, 4.46, 37.05], [0.78, 2.85, 35.52], [-8.22, 6.09, 35.53], [-1.47, 2.88, 35.48], [3.05, 4.52, 34.01], [-1.51, 1.3, 33.86], [-8.31, 6.17, 32.46], [0.83, 2.98, 32.5], [3.1, 6.02, 32.49], [3.26, 4.59, 30.78]], "largest_force_eV_per_A": 0.017}, "notes_on_the_results": {"known_limit": "The crystals have begun to react or mix, which the values include, where atoms have lost at least half of their shortest bonds to their own crystal and are bonded to the other: 1 Ga of CuGaSe₂ (from Se to N). Against measurements of liquid metals on crystals with a gap, this method's works of separation did worse than predicting no change. They are those of ideal, clean faces, and can be many times the measured ones, above all on diamond, SiC and nitrides. Our DFT code often warns that a k-mesh, which is shifted off Γ, lacks the crystal's symmetry. For 107 bulk crystals with that warning, the HSE06 gaps were within 0.1 eV of VASP's. Its effect on the slabs is untested.", "warnings": ["The joined cell has rearranged, moving an atom of Ga in CuGaSe₂ by 2.4 Å, and another search could end elsewhere."]}, "run_times": ["structure search with the learned potential PET-MAD and D3 (156 atoms): 418 s on 16 vCPUs (AMD EPYC).", "r²SCAN+rVV10 potentials and edges of a bulk crystal in our DFT code (8 atoms): 7 s on 16 vCPUs (AMD EPYC).", "HSE06 band edges of a bulk crystal in our DFT code (8 atoms): 14 s on 16 vCPUs (AMD EPYC).", "r²SCAN+rVV10 relaxation of a slab in our DFT code, 3 runs (60 to 156 atoms): 98 to 917 s each on 16 vCPUs (AMD EPYC, Intel Xeon).", "r²SCAN+rVV10 single point of a slab in our DFT code (156 atoms): 423 s on 60 vCPUs (AMD EPYC).", "r²SCAN+rVV10 single point of a slab in our DFT code, 2 runs (60 to 96 atoms): 97 to 200 s each on 16 vCPUs (AMD EPYC, Intel Xeon)."]}